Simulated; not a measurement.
{"formula": "La2MgGe6", "space_group": "C2/m", "property": "Bader charges", "method": {"name": "r²SCAN, with Bader's analysis of the density", "program": "our DFT code", "known_error": "In our tests on over 100 crystals, our DFT code's and VASP's mean charges of an element differed by 0.01 e in the median, and by about 0.3 e at most, in perchlorates, where our DFT code's match a calculation with all the electrons."}, "notes": ["Sites are numbered by element in the order of the structure's list, and are given only where an element's atoms differ by 0.05 e or more.", "A Bader charge is not an oxidation state: in a salt it's usually smaller, and in an alloy it also counts how the atoms share the space.", "Our own script averages the atoms' charges, and gives any maximum of the density on a bond between two like atoms of a non-metal or metalloid to those atoms.", "Electrons between the atoms, as in an electride, count as an atom's unless the density has a maximum there."], "structure": {"cell": {"a": 8.543, "b": 8.999, "c": 10.827, "beta": 101.49}, "sites": [["La", "8j", 0.0837, 0.2488, 0.3328], ["Mg", "4i", 0.2072, 0, 0.8288], ["Ge", "4i", 0.0798, 0, 0.1108], ["Ge", "4i", 0.1439, 0, 0.5663], ["Ge", "4i", 0.3586, 0, 0.4251], ["Ge", "4i", 0.4755, 0, 0.1108], ["Ge", "8j", 0.2224, 0.2956, 0.8895]], "relaxed_in": "r²SCAN", "starting_structure": "a guess, made by putting other elements into another crystal's structure, and relaxing or resizing it with learned potentials"}, "values": {"mean_charges_e": {"La": 1.48, "Mg": 1.57, "Ge": -0.76}, "charges_of_unlike_sites_e": {"Ge1": -0.61, "Ge2": -1.21, "Ge3": -0.88, "Ge4": -0.6, "Ge5": -0.62}, "mean_basin_volumes_Å3": {"La": 23.2, "Mg": 6.4, "Ge": 25.2}}, "ground_state": {"method": "r²SCAN", "program": "our DFT code", "energy_above_hull_meV_per_atom": 0, "magnetic_order": "none"}, "run_times": {"this_property": ["Our DFT code, r²SCAN single point with Bader charges (18 atoms, 240 k-points): 32 s on 16 vCPUs (AMD EPYC)."]}}